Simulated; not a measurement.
{"subject": "Diffusion of Cu's own atoms along the coincidence interface of Cu(111) with Ti-terminated TiN(111)", "series": ["Solutes and the host's own atoms diffusing along the coincidence interface of Cu(111) with Ti-terminated TiN(111), in which the moving element changes", "Diffusion of the host's own atoms along interfaces of Cu (fcc), in which the liner or cap changes"], "method": "Plane-wave PAW r²SCAN, at a cutoff of 510 eV, with no spin–orbit coupling, zero-point energy, tunnelling or entropy. The periodic cell has 441 sites and one defect, 15.2 Å from its images. Its size is fixed, as are the atoms at its second interface, 14.7 Å away through the Cu and 9.6 Å on the other side. The perfect crystal's cell has 108 sites, and meshes that are about as dense. A learned potential proposed the defect's forms and the hops between them, some of several atoms at once, from 4.5 Å into the Cu, where heights are negative, to 1.0 Å beyond the interface. An optimiser of ours then relaxed on r²SCAN's forces the forms that might be lowest, and the forms and saddles of the lowest routes, aiming at 0.03 eV/Å, on 2 k-points and with a Gaussian smearing of 0.25 eV. Those runs had no spin. Hops in which atoms pass from site to site in a ring round the cell were left out. Each relaxed hop was traced from end to end, in steps that move no atom by more than about 1 Å, so a short one may have no points but its ends and its top. No frequencies were calculated. Each energy is a single point on 13 k-points, with a search for lower electronic states, extrapolated from a smearing of 0.15 eV. There the program solves a few k-points and interpolates to the rest, and the search's trials take a coarser mesh. The other methods are such single points on r²SCAN's deciding structures, on 13 k-points, scaled to their own volume of Cu: PBEsol (480 eV, lengths × 0.9964) and RPBE (480 eV, lengths × 1.0269). Lengths, charges and moments are r²SCAN's. A route is a chain of hops that carries the defect on without end, at least partly along the named direction, and its migration barrier is its highest point over that defect's lowest form. An activation energy adds the cost of forming that defect, with the host's atoms taken from or given to the perfect crystal.", "known_errors": "In random cases without a gap, a second search, twice as hard and on another potential, changed the easiest direction's value by 0.03 eV on average (2% of the mean value), and by over 0.1 eV in 4 of 32, and the other direction's by 0.02 eV on average (1% of the mean value), and by over 0.1 eV in 3 of 32. In tests, mostly of metals' grain boundaries, a new search in a cell of about twice the area changed the easiest direction's value by 0.15 eV on average (8% of the mean value), and by over 0.1 eV in 7 of 12, and the other direction's by 0.13 eV on average (6% of the mean value), and by over 0.1 eV in 3 of 11. One ordered boundary or interface at 0 K isn't a real one, which is more disordered and has many routes.", "lab_check": "This sort missed its lab check, of activation energies along wires' interfaces. Differences between liners or caps were off by 0.39 eV, or 128% of their measured size. Real liners and caps are often amorphous, and ours are crystals.", "clean_interface": {"method": "r²SCAN", "surface_cells_of_wire_and_partner": [4, 3], "angle_between_their_shortest_lattice_vectors_deg": 30.0, "wire_strain_percent": 0, "partner_principal_strains_percent": [-2.4, -2.4], "wire_thickness_A": 14.7, "partner_thickness_A": 9.6, "wire_atoms_in_a_full_layer": 12, "wire_atoms_added_at_the_interface": 0, "wires_outer_layers": [{"atoms": 12, "spacing_from_the_partners_first_layer_A": 2.27}], "pairs_across_the_interface": {"Cu-N": {"shortest_A": 3.52}, "Cu-Ti": {"shortest_A": 2.5, "within_3.5_A": {"pairs_per_nm2": 54.2, "mean_A": 2.87}}}, "work_of_separation_J_m2": 3.65, "work_of_parting_one_layer_within_the_wire_J_m2": 3.0, "found_by": "learned potentials' searches over translations and the number of the wire's atoms, with the lowest forms relaxed in r²SCAN. The orientation and termination were chosen, and the interface was kept sharp."}, "doubts": ["This cell has three times the area of our usual one for this interface, in which a defect can join its own image, so other movers' values in that one aren't strictly comparable."], "in_the_perfect_crystal": [{"defect": "the Cu vacancy", "searched": {"PET-MAD": {"starts": 5, "forms": 1, "paths": 1}, "r²SCAN": {"forms": 1, "paths": 1}}, "forms": [{"form": "A", "emptiest_Cu_site_before_it_was_emptied": {"neighbours_A": {"Cu": [2.53, 2.53, 2.53, 2.53, 2.53, 2.53, 2.53, 2.53, 2.53, 2.53, 2.53, 2.53]}, "next_atom_beyond_those_A": 3.58, "Voronoi_volume_A3": 11.4}, "nearest_atom_to_that_site_now_A": 2.5, "over_the_lowest_form_eV": {"r²SCAN": 0.0}}], "formation_energy_eV": {"r²SCAN": 1.16, "PBEsol": 1.26, "RPBE": 1.01}, "main_hops": [{"hop": 1, "between_forms": ["A", "A"], "atoms_that_move_A": [["Cu", 2.47]], "Cu_at_the_top": {"neighbours_A": {"Cu": [2.34, 2.34, 2.34, 2.34, 2.71, 2.72, 2.72, 2.72]}, "next_atom_beyond_those_A": 3.31, "Voronoi_volume_A3": 14.4, "Bader_charge_e": 0.08}, "top_over_its_two_ends_eV": {"r²SCAN": [0.8, 0.8]}, "top_over_the_lowest_form_eV": {"r²SCAN": 0.8}}], "lowest_route_in_any_direction": {"hops_in_a_repeat": 1, "repeat_A": 2.53, "highest_hop": 1, "migration_barrier_eV": {"r²SCAN": 0.8, "PBEsol": 0.81, "RPBE": 0.69}}}, {"defect": "the Cu interstitial", "searched": {"PET-MAD": {"starts": 36, "forms": 2, "paths": 381}, "r²SCAN": {"forms": 1, "paths": 1, "further_tops_looked_at": 4}}, "forms": [{"form": "A", "Cu_atom_farthest_off_a_site": {"neighbours_A": {"Cu": [2.1, 2.23, 2.23, 2.23, 2.23, 2.5, 2.64, 2.64, 2.64, 2.64]}, "next_atom_beyond_those_A": 3.61, "Voronoi_volume_A3": 10.1, "from_the_nearest_Cu_site_A": 1.05, "Bader_charge_e": -0.12}, "host_atoms_well_off_their_sites": 2, "over_the_lowest_form_eV": {"r²SCAN": 0.0}}], "formation_energy_eV": {"r²SCAN": 3.5, "PBEsol": 3.63, "RPBE": 3.05}, "main_hops": [{"hop": 1, "between_forms": ["A", "A"], "atoms_that_move_A": [["Cu", 1.7], ["Cu", 1.7], ["Cu", 1.02], ["Cu", 1.01]], "Cu_at_the_top": {"neighbours_A": {"Cu": [2.13, 2.14, 2.21, 2.21, 2.32, 2.32, 2.59, 2.59]}, "next_atom_beyond_those_A": 3.11, "Voronoi_volume_A3": 10.1, "Bader_charge_e": -0.12}, "top_over_its_two_ends_eV": {"r²SCAN": [0.13, 0.13]}, "top_over_the_lowest_form_eV": {"r²SCAN": 0.13}}], "lowest_route_in_any_direction": {"hops_in_a_repeat": 2, "repeat_A": 7.15, "highest_hop": 1, "migration_barrier_eV": {"r²SCAN": 0.13, "PBEsol": 0.14, "RPBE": 0.12}}}], "at_the_interface": [{"defect": "the Cu vacancy", "searched": {"PET-MAD": {"starts": 20, "forms": 4, "paths": 13}, "r²SCAN": {"forms": 4, "paths": 2, "further_tops_looked_at": 1}}, "forms": [{"form": "A", "emptiest_Cu_site_before_it_was_emptied": {"height_A": -1.16, "neighbours_A": {"Cu": [2.4, 2.49, 2.53, 2.53, 2.54, 2.54, 2.54, 2.59, 2.66], "Ti": [2.5]}, "next_atom_beyond_those_A": 3.12, "Voronoi_volume_A3": 12.5}, "nearest_atom_to_that_site_now_A": 2.07, "over_the_lowest_form_eV": {"r²SCAN": 0.0}}, {"form": "B", "emptiest_Cu_site_before_it_was_emptied": {"height_A": -3.22, "neighbours_A": {"Cu": [2.49, 2.5, 2.51, 2.51, 2.52, 2.53, 2.54, 2.54, 2.54, 2.56, 2.59, 2.6]}, "next_atom_beyond_those_A": 3.46, "Voronoi_volume_A3": 11.5}, "nearest_atom_to_that_site_now_A": 2.4, "over_the_lowest_form_eV": {"r²SCAN": 0.11}}, {"form": "C", "emptiest_Cu_site_before_it_was_emptied": {"height_A": -3.23, "neighbours_A": {"Cu": [2.5, 2.5, 2.5, 2.52, 2.52, 2.52, 2.54, 2.54, 2.54, 2.56, 2.56, 2.56]}, "next_atom_beyond_those_A": 3.57, "Voronoi_volume_A3": 11.4}, "nearest_atom_to_that_site_now_A": 2.45, "over_the_lowest_form_eV": {"r²SCAN": 0.13}}, {"form": "D", "emptiest_Cu_site_before_it_was_emptied": {"height_A": -1.06, "neighbours_A": {"Cu": [2.4, 2.4, 2.4, 2.6, 2.6, 2.6, 2.66, 2.66, 2.66], "Ti": [2.75, 2.75, 2.75]}, "next_atom_beyond_those_A": 3.63, "Voronoi_volume_A3": 12.3}, "nearest_atom_to_that_site_now_A": 2.12, "over_the_lowest_form_eV": {"r²SCAN": 0.3}}], "formation_energy_eV": {"r²SCAN": 1.04, "PBEsol": 1.15, "RPBE": 0.97}, "main_hops": [{"hop": 1, "between_forms": ["A", "A"], "atoms_that_move_A": [["Cu", 2.52]], "Cu_at_the_top": {"height_A": -1.07, "neighbours_A": {"Cu": [2.32, 2.4, 2.4, 2.65, 2.75], "Ti": [2.61, 2.62]}, "next_atom_beyond_those_A": 3.09, "Voronoi_volume_A3": 15.0, "Bader_charge_e": -0.39}, "top_over_its_two_ends_eV": {"r²SCAN": [0.36, 0.36]}, "top_over_the_lowest_form_eV": {"r²SCAN": 0.36}}, {"hop": 2, "between_forms": ["A", "D"], "atoms_that_move_A": [["Cu", 1.8]], "Cu_at_the_top": {"height_A": -1.01, "neighbours_A": {"Cu": [2.37, 2.4, 2.43, 2.74, 2.91], "Ti": [2.67, 2.71, 2.76]}, "next_atom_beyond_those_A": 3.03, "Voronoi_volume_A3": 15.0, "Bader_charge_e": -0.37}, "top_over_its_two_ends_eV": {"r²SCAN": [0.4, 0.1]}, "top_over_the_lowest_form_eV": {"r²SCAN": 0.4}}], "lowest_route_along_[-101]": {"hops_in_a_repeat": 3, "repeat_A": {"[-101]": 2.53, "[1-21]": 4.38}, "highest_hop": 2, "migration_barrier_eV": {"r²SCAN": 0.4, "PBEsol": 0.38, "RPBE": 0.3}}, "lowest_route_along_[1-21]": {"hops_in_a_repeat": 3, "repeat_A": {"[-101]": 2.53, "[1-21]": 4.38}, "highest_hop": 2, "migration_barrier_eV": {"r²SCAN": 0.4, "PBEsol": 0.38, "RPBE": 0.3}}}, {"defect": "the Cu interstitial", "searched": {"PET-MAD": {"starts": 61, "forms": 4, "paths": 24}, "r²SCAN": {"forms": 2, "paths": 1}}, "forms": [{"form": "A", "Cu_atom_farthest_off_a_site": {"height_A": -0.81, "neighbours_A": {"Cu": [2.23, 2.23, 2.23, 2.39, 2.79, 2.81, 2.82], "Ti": [2.6, 2.6, 2.61]}, "next_atom_beyond_those_A": 3.47, "Voronoi_volume_A3": 11.8, "from_the_nearest_Cu_site_A": 1.48, "Bader_charge_e": -0.53}, "host_atoms_well_off_their_sites": 2, "over_the_lowest_form_eV": {"r²SCAN": 0.0}}, {"form": "B", "Cu_atom_farthest_off_a_site": {"height_A": -0.98, "neighbours_A": {"Cu": [2.2, 2.2, 2.2]}, "next_atom_beyond_those_A": 2.57, "Voronoi_volume_A3": 11.5, "from_the_nearest_Cu_site_A": 1.46, "Bader_charge_e": -0.45}, "host_atoms_well_off_their_sites": 2, "over_the_lowest_form_eV": {"r²SCAN": 0.04}}], "formation_energy_eV": {"r²SCAN": 1.69, "PBEsol": 1.84, "RPBE": 1.35}, "main_hops": [{"hop": 1, "between_forms": ["A", "A"], "atoms_that_move_A": [["Cu", 1.21], ["Cu", 1.18], ["Cu", 1.15]], "Cu_at_the_top": {"height_A": -0.99, "neighbours_A": {"Cu": [2.2, 2.2, 2.2]}, "next_atom_beyond_those_A": 2.55, "Voronoi_volume_A3": 11.5, "Bader_charge_e": -0.44}, "top_over_its_two_ends_eV": {"r²SCAN": [0.05, 0.05]}, "top_over_the_lowest_form_eV": {"r²SCAN": 0.05}}], "lowest_route_along_[-101]": {"hops_in_a_repeat": 1, "repeat_A": {"[-101]": 2.53, "[1-21]": 4.38}, "highest_hop": 1, "migration_barrier_eV": {"r²SCAN": 0.05, "PBEsol": 0.04, "RPBE": 0.05}}, "lowest_route_along_[1-21]": {"hops_in_a_repeat": 1, "repeat_A": {"[-101]": 2.53, "[1-21]": 4.38}, "highest_hop": 1, "migration_barrier_eV": {"r²SCAN": 0.05, "PBEsol": 0.04, "RPBE": 0.05}}}], "result": {"in the perfect crystal": {"carried_in_r²SCAN_by": "the Cu vacancy", "activation_energy_eV": {"r²SCAN": 1.96, "PBEsol": 2.07, "RPBE": 1.69}}, "along [-101]": {"carried_in_r²SCAN_by": "the Cu vacancy", "activation_energy_eV": {"r²SCAN": 1.44, "PBEsol": 1.53, "RPBE": 1.27}}, "along [1-21]": {"carried_in_r²SCAN_by": "the Cu vacancy", "activation_energy_eV": {"r²SCAN": 1.44, "PBEsol": 1.53, "RPBE": 1.27}}, "easiest_direction_less_the_perfect_crystal_eV": {"r²SCAN": -0.52, "PBEsol": -0.54, "RPBE": -0.42}, "agreement": "The methods agree on the sign. In r²SCAN, PBEsol and RPBE the activation energy is lower along the interface. They span 0.12 eV, or 22% of the largest.", "log10_rates": {"about": "The common logarithm of (kT/h) exp(−E/kT), per second, with that activation energy as E. The prefactor is assumed, and entropies and correlation are left out, so it may be off by a few powers of ten.", "at_100_C": {"easiest direction": {"r²SCAN": -6.6, "PBEsol": -7.8, "RPBE": -4.3, "spread": 3.5}, "perfect crystal": {"r²SCAN": -13.6, "PBEsol": -15.1, "RPBE": -9.9, "spread": 5.2}}, "at_400_C": {"easiest direction": {"r²SCAN": 2.4, "PBEsol": 1.7, "RPBE": 3.6, "spread": 1.9}, "perfect crystal": {"r²SCAN": -1.5, "PBEsol": -2.4, "RPBE": 0.5, "spread": 2.9}}}}, "structures": {"of": "the Cu vacancy, at the interface, relaxed in r²SCAN", "cell_A": [[-7.5849, -13.1374, 0.0], [7.5849, -13.1374, 0.0], [0.0, 0.0, 24.2582]], "interface_at_z_A": 12.13, "symbols": "N N N Ti Ti Ti N N N Ti Ti Ti N N N Ti Ti Ti N N N Ti Ti Ti N N N Ti Ti Ti N N N Ti Ti Ti N N N Ti Ti Ti N N N Ti Ti Ti N N N Ti Ti Ti Cu Cu Cu Cu Cu Cu Cu Cu Cu Cu Cu Cu Cu Cu Cu Cu Cu Cu Cu Cu Cu Cu Cu Cu Cu Cu Cu Cu Cu Cu Cu Cu Cu Cu Cu Cu Ti Ti Ti N N N Ti Ti Ti N N N Ti Ti Ti Ti Ti Ti N N N Ti Ti Ti N N N Ti Ti Ti Ti Ti Ti N N N Ti Ti Ti N N N Ti Ti Ti Ti Ti Ti N N N Ti Ti Ti N N N Ti Ti Ti Ti Ti Ti N N N Ti Ti Ti N N N Ti Ti Ti Ti Ti Ti N N N Ti Ti Ti N N N Ti Ti Ti Ti Ti Ti N N N Ti Ti Ti N N N Ti Ti Ti Ti Ti Ti N N N Ti Ti Ti N N N Ti Ti Ti Ti Ti Ti N N N Ti Ti Ti N N N Ti Ti Ti Cu Cu Cu Cu Cu Cu Cu Cu Cu Cu Cu Cu Cu Cu Cu Cu Cu Cu Cu Cu Cu Cu Cu Cu Cu Cu Cu Cu Cu Cu Cu Cu Cu Cu Cu Cu Cu Cu Cu Cu Cu Cu Cu Cu Cu Cu Cu Cu Cu Cu Cu Cu Cu Cu Cu Cu Cu Cu Cu Cu Cu Cu Cu Cu Cu Cu Cu Cu Cu Cu Cu Cu Cu Cu Cu Cu Cu Cu Cu Cu Cu Cu Cu Cu Cu Cu Cu Cu Cu Cu Cu Cu Cu Cu Cu Cu Cu Cu Cu Cu Cu Cu Cu Cu Cu Cu Cu Cu Cu Cu Cu Cu Cu Cu Cu Cu Cu Cu Cu Cu Cu Cu Cu Cu Cu Cu Cu Cu Cu Cu Cu Cu Cu Cu Cu Cu Cu Cu Cu Cu Cu Cu Cu Cu Cu Cu Cu Cu Cu Cu Cu Cu Cu Cu Cu Cu Cu Cu Cu Cu Cu Cu Cu Cu Cu Cu Cu Cu Cu Cu Cu Cu Cu Cu Cu Cu Cu Cu Cu Cu Cu Cu Cu Cu Cu Cu Cu Cu Cu Cu Cu Cu Cu Cu Cu Cu Cu Cu Cu Cu Cu Cu Cu Cu Cu Cu Cu Cu Cu Cu Cu Cu Cu Cu Cu", "lowest_form_A": [[-1.7, -14.58, 19.38], [0.83, -16.04, 19.42], [3.36, -17.5, 19.42], [2.54, -16.01, 20.56], [-2.52, -13.14, 20.56], [-0.04, -14.58, 20.56], [-4.22, -10.2, 19.38], [-1.7, -11.66, 19.42], [0.83, -13.12, 19.42], [0.01, -11.63, 20.56], [-5.05, -8.76, 20.56], [-2.57, -10.2, 20.56], [-6.75, -5.82, 19.38], [-4.22, -7.28, 19.42], [-1.7, -8.74, 19.42], [-2.52, -7.25, 20.56], [-7.58, -4.39, 20.56], [-5.1, -5.82, 20.56], [0.83, -10.2, 19.38], [3.36, -11.66, 19.42], [5.89, -13.12, 19.42], [5.06, -11.63, 20.56], [0.01, -8.76, 20.56], [2.49, -10.2, 20.56], [-1.7, -5.82, 19.38], [0.83, -7.28, 19.42], [3.36, -8.74, 19.42], [2.54, -7.25, 20.56], [-2.52, -4.39, 20.56], [-0.04, -5.82, 20.56], [-4.22, -1.44, 19.38], [-1.7, -2.9, 19.42], [0.83, -4.36, 19.42], [0.01, -2.87, 20.56], [-5.05, -0.01, 20.56], [-2.57, -1.44, 20.56], [3.36, -5.82, 19.38], [5.89, -7.28, 19.42], [8.42, -8.74, 19.42], [7.59, -7.25, 20.56], [2.54, -4.39, 20.56], [5.02, -5.82, 20.56], [0.83, -1.44, 19.38], [3.36, -2.9, 19.42], [5.89, -4.36, 19.42], [5.06, -2.87, 20.56], [0.01, -0.01, 20.56], [2.49, -1.44, 20.56], [-1.7, 2.94, 19.38], [0.83, 1.48, 19.42], [3.36, 0.02, 19.42], [2.54, 1.51, 20.56], [-2.52, 4.37, 20.56], [-0.04, 2.94, 20.56], [0.97, -14.57, 22.84], [2.03, -16.89, 22.84], [4.56, -16.65, 22.84], [-1.7, -14.58, 22.77], [-1.56, -10.19, 22.84], [-0.5, -12.51, 22.84], [2.03, -12.27, 22.84], [-4.22, -10.2, 22.77], [-4.09, -5.82, 22.84], [-3.02, -8.13, 22.84], [-0.5, -7.89, 22.84], [-6.75, -5.82, 22.77], [3.5, -10.19, 22.84], [4.56, -12.51, 22.84], [7.08, -12.27, 22.84], [0.83, -10.2, 22.77], [0.97, -5.82, 22.84], [2.03, -8.13, 22.84], [4.56, -7.89, 22.84], [-1.7, -5.82, 22.77], [-1.56, -1.44, 22.84], [-0.5, -3.75, 22.84], [2.03, -3.51, 22.84], [-4.22, -1.44, 22.77], [6.02, -5.82, 22.84], [7.09, -8.13, 22.84], [9.61, -7.89, 22.84], [3.36, -5.82, 22.77], [3.5, -1.44, 22.84], [4.56, -3.75, 22.84], [7.08, -3.51, 22.84], [0.83, -1.44, 22.77], [0.97, 2.94, 22.84], [2.03, 0.63, 22.84], [4.56, 0.86, 22.84], [-1.7, 2.94, 22.77], [2.56, -16.03, 13.29], [-2.49, -13.14, 13.25], [0.02, -14.58, 13.12], [-0.82, -16.03, 14.39], [1.69, -17.5, 14.43], [1.68, -14.58, 14.4], [3.37, -17.5, 15.65], [-1.67, -14.58, 15.62], [0.84, -16.03, 15.62], [-0.0, -17.49, 16.91], [-0.0, -14.58, 16.9], [2.52, -16.04, 16.91], [1.67, -14.58, 18.18], [-0.85, -16.04, 18.18], [1.68, -17.49, 18.18], [0.02, -11.64, 13.26], [-5.04, -8.76, 13.27], [-2.57, -10.2, 13.26], [-3.36, -11.67, 14.42], [-0.82, -13.13, 14.39], [-0.86, -10.2, 14.41], [0.84, -13.13, 15.62], [-4.22, -10.2, 15.64], [-1.68, -11.66, 15.63], [-2.53, -13.12, 16.9], [-2.53, -10.2, 16.91], [-0.0, -11.66, 16.91], [-0.86, -10.2, 18.18], [-3.38, -11.66, 18.18], [-0.85, -13.12, 18.18], [-2.52, -7.26, 13.27], [-7.56, -4.38, 13.26], [-5.1, -5.83, 13.26], [-5.9, -7.29, 14.43], [-3.37, -8.73, 14.42], [-3.38, -5.82, 14.42], [-1.69, -8.74, 15.64], [-6.75, -5.82, 15.65], [-4.22, -7.28, 15.64], [-5.06, -8.74, 16.91], [-5.06, -5.82, 16.92], [-2.53, -7.28, 16.92], [-3.38, -5.82, 18.19], [-5.91, -7.28, 18.18], [-3.38, -8.74, 18.18], [5.07, -11.63, 13.27], [0.02, -8.76, 13.26], [2.49, -10.19, 13.26], [1.69, -11.66, 14.43], [4.23, -13.11, 14.44], [4.2, -10.2, 14.42], [5.9, -13.12, 15.64], [0.84, -10.2, 15.65], [3.37, -11.65, 15.65], [2.52, -13.12, 16.91], [2.52, -10.2, 16.91], [5.05, -11.66, 16.92], [4.2, -10.2, 18.19], [1.68, -11.66, 18.18], [4.21, -13.11, 18.19], [2.54, -7.25, 13.26], [-2.51, -4.38, 13.27], [-0.04, -5.82, 13.26], [-0.84, -7.29, 14.42], [1.69, -8.73, 14.43], [1.67, -5.82, 14.42], [3.37, -8.74, 15.64], [-1.69, -5.82, 15.65], [0.84, -7.28, 15.64], [-0.01, -8.74, 16.91], [-0.0, -5.82, 16.91], [2.52, -7.28, 16.91], [1.67, -5.82, 18.19], [-0.85, -7.28, 18.18], [1.68, -8.73, 18.19], [0.02, -2.88, 13.26], [-5.02, 0.02, 13.29], [-2.57, -1.44, 13.25], [-3.36, -2.91, 14.44], [-0.84, -4.35, 14.43], [-0.86, -1.44, 14.41], [0.84, -4.36, 15.64], [-4.21, -1.44, 15.65], [-1.68, -2.9, 15.64], [-2.53, -4.36, 16.92], [-2.53, -1.44, 16.92], [-0.0, -2.9, 16.91], [-0.85, -1.44, 18.18], [-3.38, -2.9, 18.19], [-0.85, -4.36, 18.19], [7.6, -7.26, 13.27], [2.55, -4.38, 13.26], [5.02, -5.82, 13.26], [4.22, -7.28, 14.42], [6.74, -8.73, 14.42], [6.73, -5.82, 14.41], [8.42, -8.74, 15.64], [3.37, -5.82, 15.64], [5.9, -7.28, 15.64], [5.05, -8.74, 16.91], [5.05, -5.81, 16.91], [7.58, -7.28, 16.91], [6.73, -5.82, 18.18], [4.21, -7.28, 18.18], [6.74, -8.73, 18.19], [5.09, -2.88, 13.25], [0.02, -0.0, 13.26], [2.49, -1.44, 13.26], [1.69, -2.91, 14.42], [4.22, -4.35, 14.42], [4.21, -1.44, 14.4], [5.9, -4.36, 15.63], [0.84, -1.44, 15.64], [3.38, -2.9, 15.63], [2.53, -4.36, 16.91], [2.53, -1.44, 16.91], [5.06, -2.9, 16.9], [4.2, -1.44, 18.18], [1.68, -2.9, 18.18], [4.21, -4.35, 18.18], [2.55, 1.5, 13.26], [-2.51, 4.38, 13.27], [-0.04, 2.94, 13.26], [-0.84, 1.47, 14.43], [1.69, 0.03, 14.42], [1.67, 2.94, 14.42], [3.38, 0.02, 15.63], [-1.69, 2.94, 15.65], [0.84, 1.48, 15.64], [-0.0, 0.02, 16.92], [-0.0, 2.94, 16.91], [2.53, 1.48, 16.91], [1.67, 2.94, 18.19], [-0.85, 1.48, 18.19], [1.68, 0.02, 18.18], [2.09, -15.33, 0.66], [3.33, -17.49, 0.66], [0.78, -17.5, 0.66], [-0.45, -15.27, 0.66], [3.32, -16.03, 2.73], [2.04, -13.85, 2.73], [-0.48, -13.84, 2.73], [0.78, -16.03, 2.72], [-0.5, -16.76, 4.8], [-1.77, -14.57, 4.79], [0.76, -14.57, 4.8], [2.02, -16.76, 4.8], [0.74, -17.48, 6.86], [-0.54, -15.3, 6.87], [1.98, -15.29, 6.88], [3.26, -17.49, 6.86], [-0.56, -13.85, 8.94], [0.69, -16.0, 8.96], [3.19, -16.02, 8.94], [1.94, -13.84, 8.98], [1.82, -16.8, 11.02], [-0.67, -16.66, 11.0], [-1.86, -14.57, 11.05], [-0.44, -10.95, 0.66], [0.81, -13.12, 0.66], [-1.75, -13.12, 0.66], [-2.98, -10.9, 0.66], [0.79, -11.66, 2.73], [-0.49, -9.47, 2.72], [-3.02, -9.46, 2.72], [-1.74, -11.65, 2.72], [-3.04, -12.38, 4.78], [-4.3, -10.19, 4.78], [-1.78, -10.19, 4.78], [-0.51, -12.38, 4.79], [-1.8, -13.1, 6.84], [-3.07, -10.92, 6.85], [-0.54, -10.91, 6.85], [0.73, -13.11, 6.88], [-3.07, -9.47, 8.91], [-1.83, -11.64, 8.91], [0.67, -11.65, 8.93], [-0.52, -9.43, 8.9], [-1.7, -10.17, 10.94], [-0.68, -12.47, 11.0], [-3.18, -12.29, 10.99], [-4.33, -10.18, 11.06], [-2.97, -6.57, 0.66], [-1.72, -8.74, 0.66], [-4.28, -8.74, 0.65], [-5.51, -6.52, 0.66], [-1.74, -7.28, 2.72], [-3.01, -5.09, 2.72], [-5.54, -5.08, 2.73], [-4.28, -7.27, 2.72], [-5.57, -8.0, 4.79], [-6.83, -5.81, 4.79], [-4.3, -5.81, 4.79], [-3.04, -8.0, 4.78], [-4.32, -8.72, 6.85], [-5.59, -6.54, 6.86], [-3.06, -6.53, 6.85], [-1.8, -8.72, 6.85], [-5.6, -5.08, 8.93], [-4.35, -7.25, 8.91], [-1.84, -7.26, 8.91], [-3.05, -5.05, 8.91], [-4.22, -5.77, 10.95], [-3.17, -8.07, 10.99], [-5.68, -7.89, 11.0], [-6.87, -5.8, 11.07], [4.62, -10.95, 0.66], [5.86, -13.12, 0.66], [3.3, -13.12, 0.66], [2.08, -10.9, 0.66], [5.84, -11.66, 2.73], [4.57, -9.47, 2.72], [2.04, -9.46, 2.72], [3.31, -11.65, 2.72], [2.02, -12.38, 4.8], [0.76, -10.19, 4.78], [3.28, -10.19, 4.79], [4.54, -12.38, 4.8], [3.25, -13.12, 6.87], [1.99, -10.92, 6.85], [4.51, -10.92, 6.86], [5.77, -13.12, 6.86], [1.99, -9.49, 8.91], [3.2, -11.68, 8.93], [5.71, -11.66, 8.93], [4.52, -9.45, 8.91], [3.36, -10.23, 10.95], [4.35, -12.53, 11.03], [1.81, -12.35, 11.02], [0.72, -10.21, 11.06], [2.09, -6.57, 0.66], [3.33, -8.74, 0.66], [0.78, -8.74, 0.65], [-0.45, -6.52, 0.66], [3.32, -7.27, 2.72], [2.04, -5.09, 2.72], [-0.49, -5.08, 2.72], [0.78, -7.27, 2.71], [-0.51, -8.0, 4.78], [-1.77, -5.81, 4.78], [0.76, -5.81, 4.78], [2.02, -8.0, 4.78], [0.74, -8.73, 6.84], [-0.53, -6.54, 6.85], [2.0, -6.54, 6.84], [3.26, -8.73, 6.85], [-0.54, -5.1, 8.92], [0.72, -7.27, 8.9], [3.22, -7.26, 8.91], [2.01, -5.06, 8.9], [0.84, -5.82, 10.95], [1.89, -8.11, 10.99], [-0.63, -7.9, 10.99], [-1.81, -5.81, 11.07], [-0.44, -2.19, 0.66], [0.81, -4.36, 0.66], [-1.75, -4.36, 0.65], [-2.98, -2.14, 0.66], [0.79, -2.9, 2.72], [-0.49, -0.71, 2.72], [-3.02, -0.7, 2.73], [-1.75, -2.9, 2.72], [-3.03, -3.62, 4.79], [-4.3, -1.44, 4.8], [-1.78, -1.44, 4.79], [-0.51, -3.62, 4.78], [-1.78, -4.35, 6.85], [-3.07, -2.17, 6.86], [-0.54, -2.16, 6.84], [0.74, -4.35, 6.85], [-3.11, -0.74, 8.94], [-1.83, -2.89, 8.91], [0.68, -2.88, 8.91], [-0.54, -0.68, 8.9], [-1.7, -1.43, 10.94], [-0.66, -3.71, 10.99], [-3.2, -3.47, 11.02], [-4.56, -1.44, 11.09], [7.15, -6.57, 0.66], [8.39, -8.74, 0.66], [5.83, -8.74, 0.65], [4.61, -6.52, 0.65], [8.37, -7.27, 2.73], [7.1, -5.09, 2.73], [4.57, -5.08, 2.72], [5.84, -7.27, 2.71], [4.55, -8.0, 4.78], [3.29, -5.81, 4.78], [5.81, -5.81, 4.78], [7.08, -8.0, 4.79], [5.79, -8.73, 6.84], [4.52, -6.54, 6.84], [7.05, -6.53, 6.85], [8.31, -8.73, 6.86], [4.52, -5.1, 8.91], [5.76, -7.28, 8.9], [8.27, -7.25, 8.92], [7.06, -5.05, 8.91], [5.89, -5.84, 10.94], [6.95, -8.1, 10.99], [4.42, -7.93, 10.99], [3.26, -5.83, 11.06], [4.62, -2.19, 0.66], [5.86, -4.36, 0.66], [3.3, -4.36, 0.65], [2.08, -2.14, 0.65], [5.85, -2.89, 2.73], [4.57, -0.71, 2.72], [2.04, -0.7, 2.72], [3.31, -2.89, 2.71], [2.02, -3.62, 4.78], [0.75, -1.43, 4.78], [3.28, -1.43, 4.78], [4.55, -3.62, 4.78], [3.27, -4.35, 6.84], [1.99, -2.16, 6.84], [4.52, -2.15, 6.84], [5.79, -4.35, 6.85], [1.97, -0.72, 8.9], [3.23, -2.89, 8.89], [5.74, -2.88, 8.92], [4.52, -0.68, 8.9], [3.32, -1.43, 10.93], [4.4, -3.71, 10.99], [1.88, -3.54, 10.99], [0.71, -1.44, 11.06], [2.09, 2.19, 0.66], [3.34, 0.02, 0.66], [0.78, 0.02, 0.65], [-0.45, 2.24, 0.66], [3.32, 1.48, 2.72], [2.04, 3.67, 2.72], [-0.49, 3.68, 2.72], [0.78, 1.48, 2.72], [-0.52, 0.75, 4.79], [-1.78, 2.94, 4.79], [0.75, 2.95, 4.79], [2.02, 0.76, 4.78], [0.73, 0.03, 6.84], [-0.55, 2.21, 6.85], [1.98, 2.23, 6.85], [3.26, 0.03, 6.85], [-0.55, 3.65, 8.91], [0.69, 1.48, 8.91], [3.2, 1.51, 8.91], [2.0, 3.71, 8.91], [0.84, 2.95, 10.95], [1.87, 0.67, 10.99], [-0.66, 0.84, 11.0], [-1.82, 2.94, 11.07]], "top_of_the_easiest_route_A": [[-1.7, -14.58, 19.38], [0.83, -16.04, 19.42], [3.36, -17.5, 19.42], [2.54, -16.01, 20.56], [-2.52, -13.14, 20.56], [-0.04, -14.58, 20.56], [-4.22, -10.2, 19.38], [-1.7, -11.66, 19.42], [0.83, -13.12, 19.42], [0.01, -11.63, 20.56], [-5.05, -8.76, 20.56], [-2.57, -10.2, 20.56], [-6.75, -5.82, 19.38], [-4.22, -7.28, 19.42], [-1.7, -8.74, 19.42], [-2.52, -7.25, 20.56], [-7.58, -4.39, 20.56], [-5.1, -5.82, 20.56], [0.83, -10.2, 19.38], [3.36, -11.66, 19.42], [5.89, -13.12, 19.42], [5.06, -11.63, 20.56], [0.01, -8.76, 20.56], [2.49, -10.2, 20.56], [-1.7, -5.82, 19.38], [0.83, -7.28, 19.42], [3.36, -8.74, 19.42], [2.54, -7.25, 20.56], [-2.52, -4.39, 20.56], [-0.04, -5.82, 20.56], [-4.22, -1.44, 19.38], [-1.7, -2.9, 19.42], [0.83, -4.36, 19.42], [0.01, -2.87, 20.56], [-5.05, -0.01, 20.56], [-2.57, -1.44, 20.56], [3.36, -5.82, 19.38], [5.89, -7.28, 19.42], [8.42, -8.74, 19.42], [7.59, -7.25, 20.56], [2.54, -4.39, 20.56], [5.02, -5.82, 20.56], [0.83, -1.44, 19.38], [3.36, -2.9, 19.42], [5.89, -4.36, 19.42], [5.06, -2.87, 20.56], [0.01, -0.01, 20.56], [2.49, -1.44, 20.56], [-1.7, 2.94, 19.38], [0.83, 1.48, 19.42], [3.36, 0.02, 19.42], [2.54, 1.51, 20.56], [-2.52, 4.37, 20.56], [-0.04, 2.94, 20.56], [0.97, -14.57, 22.84], [2.03, -16.89, 22.84], [4.56, -16.65, 22.84], [-1.7, -14.58, 22.77], [-1.56, -10.19, 22.84], [-0.5, -12.51, 22.84], [2.03, -12.27, 22.84], [-4.22, -10.2, 22.77], [-4.09, -5.82, 22.84], [-3.02, -8.13, 22.84], [-0.5, -7.89, 22.84], [-6.75, -5.82, 22.77], [3.5, -10.19, 22.84], [4.56, -12.51, 22.84], [7.08, -12.27, 22.84], [0.83, -10.2, 22.77], [0.97, -5.82, 22.84], [2.03, -8.13, 22.84], [4.56, -7.89, 22.84], [-1.7, -5.82, 22.77], [-1.56, -1.44, 22.84], [-0.5, -3.75, 22.84], [2.03, -3.51, 22.84], [-4.22, -1.44, 22.77], [6.02, -5.82, 22.84], [7.09, -8.13, 22.84], [9.61, -7.89, 22.84], [3.36, -5.82, 22.77], [3.5, -1.44, 22.84], [4.56, -3.75, 22.84], [7.08, -3.51, 22.84], [0.83, -1.44, 22.77], [0.97, 2.94, 22.84], [2.03, 0.63, 22.84], [4.56, 0.86, 22.84], [-1.7, 2.94, 22.77], [2.55, -16.02, 13.29], [-2.5, -13.14, 13.26], [0.02, -14.58, 13.16], [-0.83, -16.04, 14.4], [1.68, -17.49, 14.43], [1.68, -14.58, 14.43], [3.37, -17.5, 15.64], [-1.68, -14.58, 15.62], [0.83, -16.04, 15.63], [-0.01, -17.5, 16.91], [-0.01, -14.58, 16.91], [2.52, -16.04, 16.92], [1.67, -14.58, 18.18], [-0.85, -16.04, 18.18], [1.68, -17.49, 18.19], [0.01, -11.63, 13.26], [-5.05, -8.77, 13.27], [-2.57, -10.2, 13.26], [-3.37, -11.67, 14.42], [-0.83, -13.12, 14.4], [-0.86, -10.2, 14.42], [0.83, -13.12, 15.63], [-4.22, -10.2, 15.64], [-1.69, -11.66, 15.64], [-2.53, -13.12, 16.91], [-2.54, -10.2, 16.91], [-0.01, -11.66, 16.91], [-0.86, -10.2, 18.18], [-3.38, -11.66, 18.18], [-0.85, -13.11, 18.18], [-2.52, -7.24, 13.26], [-7.57, -4.39, 13.26], [-5.1, -5.83, 13.26], [-5.9, -7.29, 14.42], [-3.37, -8.73, 14.42], [-3.39, -5.82, 14.42], [-1.69, -8.74, 15.64], [-6.75, -5.82, 15.65], [-4.22, -7.28, 15.64], [-5.07, -8.74, 16.91], [-5.07, -5.82, 16.92], [-2.54, -7.28, 16.91], [-3.38, -5.82, 18.19], [-5.91, -7.28, 18.19], [-3.38, -8.74, 18.18], [5.06, -11.65, 13.24], [0.01, -8.76, 13.27], [2.48, -10.2, 13.26], [1.69, -11.67, 14.42], [4.22, -13.11, 14.44], [4.2, -10.2, 14.41], [5.9, -13.12, 15.64], [0.84, -10.2, 15.65], [3.37, -11.66, 15.64], [2.52, -13.12, 16.91], [2.52, -10.2, 16.91], [5.05, -11.66, 16.91], [4.2, -10.2, 18.18], [1.68, -11.66, 18.18], [4.21, -13.11, 18.19], [2.54, -7.25, 13.26], [-2.53, -4.37, 13.24], [-0.05, -5.81, 13.26], [-0.85, -7.28, 14.42], [1.68, -8.73, 14.42], [1.67, -5.82, 14.42], [3.36, -8.74, 15.64], [-1.69, -5.82, 15.64], [0.84, -7.28, 15.64], [-0.01, -8.74, 16.91], [-0.01, -5.82, 16.91], [2.52, -7.28, 16.91], [1.67, -5.82, 18.18], [-0.85, -7.28, 18.18], [1.68, -8.73, 18.19], [0.01, -2.87, 13.26], [-5.04, -0.0, 13.28], [-2.58, -1.44, 13.26], [-3.37, -2.91, 14.44], [-0.85, -4.35, 14.42], [-0.86, -1.44, 14.41], [0.84, -4.36, 15.64], [-4.22, -1.44, 15.66], [-1.69, -2.9, 15.64], [-2.54, -4.36, 16.92], [-2.53, -1.44, 16.92], [-0.01, -2.9, 16.91], [-0.86, -1.44, 18.18], [-3.38, -2.9, 18.19], [-0.85, -4.36, 18.18], [7.59, -7.26, 13.27], [2.54, -4.38, 13.26], [5.01, -5.82, 13.26], [4.21, -7.29, 14.42], [6.74, -8.74, 14.42], [6.72, -5.82, 14.42], [8.42, -8.74, 15.64], [3.37, -5.82, 15.64], [5.89, -7.28, 15.64], [5.05, -8.74, 16.91], [5.05, -5.82, 16.91], [7.58, -7.28, 16.91], [6.73, -5.82, 18.18], [4.21, -7.28, 18.18], [6.74, -8.74, 18.19], [5.09, -2.88, 13.25], [0.02, -0.01, 13.26], [2.49, -1.44, 13.26], [1.69, -2.91, 14.42], [4.22, -4.35, 14.42], [4.21, -1.44, 14.4], [5.9, -4.36, 15.63], [0.84, -1.44, 15.64], [3.37, -2.9, 15.64], [2.52, -4.36, 16.91], [2.52, -1.44, 16.91], [5.05, -2.9, 16.91], [4.2, -1.44, 18.18], [1.68, -2.9, 18.18], [4.21, -4.35, 18.18], [2.54, 1.5, 13.26], [-2.52, 4.37, 13.26], [-0.05, 2.93, 13.26], [-0.85, 1.46, 14.42], [1.69, 0.03, 14.42], [1.67, 2.94, 14.42], [3.37, 0.02, 15.63], [-1.7, 2.93, 15.64], [0.84, 1.48, 15.64], [-0.01, 0.02, 16.91], [-0.01, 2.94, 16.91], [2.52, 1.48, 16.91], [1.67, 2.94, 18.18], [-0.85, 1.48, 18.18], [1.68, 0.02, 18.18], [2.11, -15.32, 0.66], [3.35, -17.49, 0.66], [0.79, -17.5, 0.66], [-0.44, -15.27, 0.66], [3.34, -16.03, 2.73], [2.07, -13.84, 2.73], [-0.46, -13.84, 2.73], [0.81, -16.03, 2.72], [-0.46, -16.75, 4.8], [-1.73, -14.57, 4.79], [0.8, -14.57, 4.8], [2.06, -16.75, 4.8], [0.8, -17.47, 6.87], [-0.47, -15.3, 6.87], [2.04, -15.28, 6.87], [3.32, -17.48, 6.87], [-0.47, -13.86, 8.94], [0.8, -15.98, 8.99], [3.24, -15.99, 8.95], [2.04, -13.77, 8.89], [1.93, -17.0, 11.05], [-0.54, -16.6, 11.0], [-1.8, -14.56, 11.06], [-0.42, -10.95, 0.66], [0.82, -13.11, 0.66], [-1.74, -13.12, 0.66], [-2.96, -10.89, 0.66], [0.82, -11.65, 2.72], [-0.46, -9.46, 2.72], [-2.99, -9.45, 2.72], [-1.72, -11.65, 2.71], [-2.99, -12.38, 4.78], [-4.26, -10.19, 4.79], [-1.73, -10.18, 4.78], [-0.47, -12.37, 4.78], [-1.73, -13.1, 6.85], [-3.01, -10.92, 6.84], [-0.48, -10.9, 6.84], [0.78, -13.09, 6.85], [-3.01, -9.48, 8.91], [-1.75, -11.65, 8.9], [0.74, -11.62, 8.92], [-0.47, -9.43, 8.9], [-1.63, -10.2, 10.96], [-0.57, -12.5, 10.99], [-3.09, -12.28, 10.98], [-4.27, -10.19, 11.06], [-2.95, -6.56, 0.66], [-1.71, -8.73, 0.66], [-4.27, -8.74, 0.66], [-5.49, -6.51, 0.66], [-1.71, -7.27, 2.72], [-2.98, -5.08, 2.73], [-5.51, -5.08, 2.73], [-4.25, -7.27, 2.72], [-5.52, -8.0, 4.79], [-6.79, -5.8, 4.79], [-4.26, -5.8, 4.79], [-3.0, -7.99, 4.79], [-4.27, -8.72, 6.85], [-5.54, -6.53, 6.85], [-3.01, -6.52, 6.86], [-1.74, -8.72, 6.85], [-5.53, -5.1, 8.93], [-4.28, -7.26, 8.91], [-1.78, -7.24, 8.91], [-2.99, -5.02, 8.94], [-4.12, -5.8, 10.98], [-3.08, -8.1, 10.98], [-5.6, -7.91, 10.98], [-6.84, -5.88, 11.07], [4.64, -10.95, 0.66], [5.88, -13.11, 0.66], [3.32, -13.12, 0.66], [2.09, -10.9, 0.66], [5.87, -11.65, 2.72], [4.6, -9.46, 2.72], [2.07, -9.46, 2.72], [3.34, -11.65, 2.72], [2.06, -12.38, 4.79], [0.8, -10.19, 4.78], [3.32, -10.19, 4.79], [4.59, -12.38, 4.79], [3.32, -13.1, 6.85], [2.05, -10.92, 6.85], [4.57, -10.91, 6.86], [5.84, -13.1, 6.86], [2.06, -9.48, 8.92], [3.3, -11.66, 8.93], [5.78, -11.65, 8.94], [4.59, -9.44, 8.91], [3.46, -10.23, 10.97], [4.3, -12.73, 11.06], [1.9, -12.21, 11.02], [0.76, -10.14, 11.06], [2.11, -6.57, 0.66], [3.35, -8.73, 0.66], [0.79, -8.74, 0.65], [-0.44, -6.52, 0.66], [3.34, -7.27, 2.72], [2.07, -5.09, 2.72], [-0.46, -5.08, 2.72], [0.81, -7.27, 2.72], [-0.46, -8.0, 4.78], [-1.73, -5.81, 4.79], [0.8, -5.81, 4.78], [2.06, -8.0, 4.78], [0.8, -8.72, 6.84], [-0.48, -6.54, 6.85], [2.05, -6.53, 6.84], [3.32, -8.72, 6.85], [-0.48, -5.09, 8.92], [0.78, -7.26, 8.9], [3.28, -7.25, 8.91], [2.07, -5.06, 8.9], [0.9, -5.8, 10.96], [1.98, -8.09, 10.98], [-0.55, -7.9, 10.98], [-1.73, -5.82, 11.07], [-0.42, -2.19, 0.66], [0.82, -4.36, 0.66], [-1.74, -4.36, 0.66], [-2.96, -2.14, 0.66], [0.82, -2.89, 2.72], [-0.46, -0.71, 2.72], [-2.99, -0.7, 2.73], [-1.72, -2.89, 2.72], [-2.99, -3.62, 4.8], [-4.26, -1.43, 4.79], [-1.73, -1.43, 4.79], [-0.47, -3.62, 4.79], [-1.74, -4.34, 6.86], [-3.02, -2.16, 6.86], [-0.48, -2.15, 6.85], [0.79, -4.34, 6.85], [-3.02, -0.73, 8.92], [-1.78, -2.88, 8.93], [0.74, -2.88, 8.92], [-0.47, -0.67, 8.91], [-1.58, -1.41, 10.97], [-0.63, -3.71, 10.99], [-3.23, -3.23, 11.08], [-5.72, -1.5, 11.12], [7.16, -6.56, 0.66], [8.4, -8.73, 0.66], [5.85, -8.74, 0.66], [4.62, -6.52, 0.65], [8.4, -7.27, 2.72], [7.13, -5.08, 2.73], [4.6, -5.08, 2.72], [5.87, -7.27, 2.72], [4.59, -8.0, 4.78], [3.33, -5.81, 4.78], [5.86, -5.81, 4.78], [7.12, -7.99, 4.78], [5.85, -8.72, 6.84], [4.58, -6.54, 6.84], [7.11, -6.52, 6.85], [8.37, -8.72, 6.85], [4.58, -5.1, 8.9], [5.84, -7.26, 8.9], [8.34, -7.26, 8.91], [7.13, -5.04, 8.92], [5.94, -5.8, 10.96], [7.02, -8.1, 10.98], [4.5, -7.9, 10.98], [3.31, -5.81, 11.06], [4.64, -2.19, 0.66], [5.88, -4.36, 0.66], [3.32, -4.36, 0.65], [2.09, -2.14, 0.66], [5.88, -2.89, 2.73], [4.6, -0.71, 2.72], [2.07, -0.7, 2.72], [3.34, -2.89, 2.72], [2.06, -3.62, 4.78], [0.8, -1.43, 4.78], [3.32, -1.43, 4.78], [4.59, -3.62, 4.78], [3.32, -4.35, 6.84], [2.04, -2.16, 6.84], [4.58, -2.15, 6.84], [5.85, -4.34, 6.86], [2.04, -0.72, 8.9], [3.3, -2.89, 8.9], [5.82, -2.88, 8.92], [4.6, -0.68, 8.9], [3.4, -1.43, 10.95], [4.49, -3.71, 10.97], [1.96, -3.52, 10.98], [0.8, -1.43, 11.06], [2.11, 2.19, 0.66], [3.35, 0.02, 0.66], [0.79, 0.02, 0.65], [-0.44, 2.24, 0.66], [3.34, 1.49, 2.72], [2.07, 3.67, 2.72], [-0.46, 3.68, 2.72], [0.81, 1.49, 2.72], [-0.47, 0.76, 4.79], [-1.73, 2.95, 4.79], [0.79, 2.95, 4.79], [2.06, 0.76, 4.78], [0.79, 0.03, 6.84], [-0.49, 2.22, 6.85], [2.04, 2.23, 6.85], [3.32, 0.03, 6.85], [-0.49, 3.65, 8.91], [0.76, 1.49, 8.91], [3.27, 1.5, 8.91], [2.07, 3.7, 8.91], [0.9, 2.94, 10.96], [1.95, 0.67, 10.98], [-0.6, 0.86, 10.99], [-1.74, 2.96, 11.06]]}, "run_times": ["search for forms and paths on the learned potential PET-MAD, 2 runs (440 to 442 atoms): 706 to 2,066 s each on 60 vCPUs (AMD EPYC, Intel Xeon).", "r²SCAN relaxations of forms, paths and saddles in the DFT code, 9 runs (440 to 442 atoms): 784 to 5,525 s each on 32 vCPUs (AMD EPYC, Intel Xeon).", "search for forms and paths on the learned potential PET-MAD, 4 runs (440 to 442 atoms): 2 to 116 s each on 32 vCPUs (AMD EPYC).", "r²SCAN single point, with a search for lower electronic states, in the DFT code, 11 runs (108 to 442 atoms): 42 to 202 s each on one H100.", "PBEsol stresses of the perfect crystal, for its lattice, in the DFT code (1 atoms): 4 s on 16 vCPUs (AMD EPYC).", "PBEsol single point, with a search for lower electronic states, in the DFT code, 8 runs (108 to 442 atoms): 26 to 85 s each on one H100.", "RPBE stresses of the perfect crystal, for its lattice, in the DFT code (1 atoms): 5 s on 16 vCPUs (AMD EPYC).", "RPBE single point, with a search for lower electronic states, in the DFT code, 9 runs (107 to 442 atoms): 25 to 109 s each on one H100.", "search for forms and paths on the learned potential PET-MAD, 7 runs (107 to 109 atoms): 2 to 1,938 s each on 8 vCPUs (AMD EPYC, Intel Xeon).", "r²SCAN relaxations of forms, paths and saddles in the DFT code, 5 runs (107 to 109 atoms): 63 to 765 s each on 8 vCPUs (AMD EPYC).", "r²SCAN single point, with a search for lower electronic states, in the DFT code, 2 runs (107 atoms): 398 to 479 s each on 16 vCPUs (AMD EPYC).", "PBEsol single point, with a search for lower electronic states, in the DFT code, 4 runs (107 to 109 atoms): 20 to 28 s each on one H200.", "RPBE single point, with a search for lower electronic states, in the DFT code, 3 runs (107 to 109 atoms): 26 to 39 s each on one H200.", "r²SCAN single point, with a search for lower electronic states, in the DFT code, 2 runs (109 atoms): 36 to 38 s each on one H200."]}